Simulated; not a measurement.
{"formula": "FrCeZnTe3", "space_group": "Cmcm", "property": "effective masses", "method": {"name": "r²SCAN+rVV10 without spin–orbit coupling or phonons, as the bare bands' conductivity masses, averaged over each edge's carriers at 300 K", "program": "The DFT code and BoltzTraP2 26.3.1"}, "notes": ["A carrier's mass is the harmonic mean over directions.", "The distance to the next band is the least at one k-point, among the states within 0.1 eV of the edge.", "Spin–orbit coupling on its heavy atoms can change the masses markedly.", "The moments are held in their order, which a real crystal may have lost at 300 K. Another order, even of nearly the same energy, can halve or double a heavy mass.", "Values are capped at 50 mₑ. A heavier mass is only rough, and the interpolation's noise can make it far too light.", "The remaining notes are on the crystal's structure and ground state.", "Nearly all the compounds of Fr from which the hull is built are copies of like elements' compounds, so a missing competing phase is likelier than usual.", "r²SCAN leaves the 4f electron of trivalent Ce at the Fermi level, which can make an insulator a metal. A partly filled 4f shell has several states in r²SCAN, and a calculation can end in one that is up to 0.1 eV per atom above the lowest.", "r²SCAN+rVV10 can choose the wrong magnetic order, or give one to a crystal that really has none."], "caution": "Some of these results are doubtful; see the notes after them.", "structure": {"cell": {"a": 4.516, "b": 16.98, "c": 12.034}, "sites": [["Fr", "4c", 0, 0.2588, 0.25], ["Ce", "4a", 0, 0, 0], ["Zn", "4c", 0, 0.541, 0.25], ["Te", "4c", 0, 0.9447, 0.25], ["Te", "8f", 0, 0.3758, 0.5644]], "relaxed_in": "r²SCAN+rVV10", "starting_structure": "a guess, made by putting other elements into another crystal's structure, with its cell estimated from like compounds, by learned potentials and a fit to DFT's volumes"}, "values": {"electron_mass_mₑ": 17, "electron_masses_by_direction_mₑ": {"along a": 9.0, "along c": 18, "along b": "over 50"}, "electron_density_of_states_mass_mₑ": 18, "effective_density_of_conduction_states_at_300_K_per_cm3": 1.9e+21, "distance_to_the_next_conduction_band_of_its_spin_eV": 0.0, "hole_mass_mₑ": "over 50", "hole_masses_by_direction_mₑ": {"along a": "over 50", "along c": "over 50", "along b": "over 50"}, "hole_density_of_states_mass_mₑ": 28, "effective_density_of_valence_states_at_300_K_per_cm3": 3.8e+21, "distance_to_the_next_valence_band_of_its_spin_eV": 0.0}, "ground_state": {"method": "r²SCAN+rVV10", "program": "dft", "energy_above_hull_meV_per_atom": 0, "magnetic_order": "antiferromagnetic", "kind_of_order_is_decided_in_this_method": false}, "notes_on_the_results": {"notes": ["Electrons: 8.96 mₑ along a, 18.1 along c and 74 along b, with a harmonic mean of 16.6. Their density-of-states mass, with all bands and valleys, is 18.0 mₑ. At the edge's own wavevector, the next band of its spin lies 0.08 eV higher. Among the states within 0.1 eV of the edge, that vertical distance falls to zero.", "Holes: 450 mₑ along a, 960 along c and 4400 along b, with a harmonic mean of 860. Their density-of-states mass, with all bands and valleys, is 28.2 mₑ. At the edge's own wavevector, the next band of its spin lies 0.01 eV lower. Among the states within 0.1 eV of the edge, that vertical distance falls to zero.", "The gap of these bands, 1.05 eV, is well under HSE06's, 2.29, so their edges may be other states than the real ones, or have other shapes.", "The conduction band may be cerium's 4f, which r²SCAN misplaces.", "The magnetic cell is twice as large as the crystal's primitive cell. That folds the bands, so the next band can be the same one, brought from another wavevector.", "The remaining notes are on the crystal's structure and ground state.", "The magnetic order is undecided, since the states that were compared may fill their orbitals differently.", "Beside the open 4f shell of trivalent Ce, the gap in r²SCAN+rVV10 usually opens at the 4f levels, and one of this size was typically a third of HSE06's in our tests."], "on_the_method": {"known_error": "We have no test on magnets or on bands as narrow as its electrons' and holes', whose masses depend strongly on the functional, and whose real carriers often hop as small polarons."}}, "run_times": {"this_property": ["r²SCAN+rVV10 single point with band energies, 7 runs (24 atoms, 48 k-points, spin-polarised): from 2.6 min (bands at 19 k-points) to 17 min (bands at 170 k-points) on 16 vCPUs, summing to 56 min.", "BoltzTraP2, band interpolation and Boltzmann transport (24 atoms, 20 bands, 405 irreducible k-points): 14 s on 4 vCPUs (AMD EPYC).", "Together these used 15 vCPU-hours."]}}